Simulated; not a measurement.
{"property": "how strain changes a point defect's energies", "host": "zinc-blende InP", "formula": "InP", "defect": "B on a site of In paired with an interstitial H", "symbol": "B_In–H_i", "method": "Plane-wave PAW DFT, in a supercell of 256 sites with one k-point away from Γ, Gaussian smearing of 0.01 eV and no symmetry, at 0 K and without vibrations, dispersion or spin–orbit coupling. Each charge starts from its own lowest site, structure and spin, which a search of many sites, rebonded shapes and random moves had found in r²SCAN and HSE06, without strain and with an older build. HSE06 relaxed the atoms to 0.005 eV/Å without strain, and to 0.01 at each strain of the series. DD-r²SCAN and r²SCAN each moved the atoms again, without strain. Each method has its own lattice and elastic constants, and its cutoff's middle is 510 eV in HSE06, 570 eV in DD-r²SCAN and 570 eV in r²SCAN. DD-r²SCAN is a dielectric-dependent global hybrid on r²SCAN, whose 10.3% of exact exchange is the inverse of r²SCAN's optical permittivity. Each relaxed cell was searched for lower electronic states. A strained one starts from the unstrained structure and magnetic order, so another form may come lower under strain. Dipoles come from the stress less the perfect supercell's, averaged over the defect's own symmetry. Charged formation energies have Kumagai and Oba's correction, with r²SCAN's static permittivity and its slope in the strain. Their dipoles take the band edge's own slope, in place of the program's estimated offset.", "known_error": "Against measurements, and as a share of their mean size, HSE06 missed the volumes of 12 dopants in Si, Ge, GaAs and diamond by 20% on average, the pressure shifts of 16 levels in Si, Ge, GaAs and InP by 19%, and the traceless dipoles of 6 defects in Si and diamond by 26%, with every clear sign right. Most of those levels' shifts are largely the band's own. No other host was checked, and so no oxide or nitride.", "definitions": "Strain and stress are positive in tension. The conventional cell's a lies along x and its b in the plane of x and y, and tensors are listed as xx, yy, zz, yz, xz and xy. The elastic dipole is minus the formation energy's slope in the strain, with the atoms' chemical potentials fixed. The relaxation volume is that energy's slope in the pressure, where 1 Å³ is 6.24 meV/GPa. It's the crystal's change of volume at a fixed number of sites. An atom's listed neighbours are only its nearest, and may leave out bonds that are over about a tenth longer. A charged defect's values depend on where its electrons go, and have the Fermi level tied to the valence band's top unless they name the conduction band. Where a strain splits either edge, dipoles and slopes take its mean, while the series takes the highest valence state and the lowest conduction one. Under biaxial strain the crystal is a film on the named plane with a free face, and under uniaxial stress a bar along the named direction with free sides, both by linear elasticity. Slopes are for the printed orientation under each equivalent plane or direction. The series takes at each sign the one that lowers the energy most, as if the defect could turn. Each charge is oriented and turned by itself, so the difference of two charges' printed slopes needn't be a level's.", "notes": [], "host_crystal": {"space_group": "F-43m", "a_b_c_Å": {"HSE06": [5.902, 5.902, 5.902], "DD-r²SCAN": [5.892, 5.892, 5.892], "r²SCAN": [5.907, 5.907, 5.907]}, "volume_per_atom_Å3": {"HSE06": 25.7, "DD-r²SCAN": 25.57, "r²SCAN": 25.76}, "bulk_modulus_GPa": {"HSE06": 69, "DD-r²SCAN": 71, "r²SCAN": 68}, "elastic_constants_in_HSE06_GPa": {"C11": 100, "C12": 54, "C44": 47}, "band_gap_eV": {"HSE06": 1.36, "DD-r²SCAN": 1.53, "r²SCAN": 1.03}, "gap_under_pressure_meV_per_GPa": {"HSE06": 88.6, "DD-r²SCAN": 87.6, "r²SCAN": 85.4}, "dipole_to_add_per_unit_charge_for_the_conduction_band_in_HSE06_eV": [6.1, 6.1, 6.1, 0.0, 0.0, 0.0]}, "states": [{"charge": 1, "net_spin_μB": 0, "structure_in_HSE06": {"point_group_within_0.04_Å": "3m", "in_words": "One B has 3 P at 1.97 Å and 1 H at 2.18 Å, and lies 0.73 Å from a site of In, which in the perfect crystal has 4 neighbours at a mean 2.56 Å. One H lies between the sites, with 1 P at 1.42 Å. The host's other largest moves are P by 0.44 Å, P by 0.44 Å, P by 0.44 Å and P by 0.32 Å.", "nearest_atoms_Å": ["B 0.63 -0.63 -0.63", "H -0.63 0.63 0.63", "P -1.45 1.45 1.45", "P -0.92 -1.49 -1.49", "P 1.49 0.92 -1.49", "P 1.49 -1.49 0.92"]}, "Bader_charges_and_volumes_in_HSE06": "B +0.47 e and 9.9 Å³; H -0.49 e and 8.6 Å³; the perfect host's In +0.99 e and 21.4 Å³; the perfect host's P -0.99 e and 30.0 Å³", "elastic_dipole_eV": {"HSE06": [-6.9, -6.9, -6.9, 3.6, -3.6, -3.6], "DD-r²SCAN": [-7.0, -7.0, -7.0, 3.6, -3.6, -3.6], "r²SCAN": [-6.8, -6.8, -6.8, 3.4, -3.4, -3.4]}, "relaxation_volume_Å3": {"HSE06": -16.0, "DD-r²SCAN": -15.7, "r²SCAN": -15.8}, "relaxation_volume_with_the_Fermi_level_at_the_conduction_band_Å3": {"HSE06": -1.8, "DD-r²SCAN": -1.7, "r²SCAN": -2.2}, "slopes_of_the_formation_energy": {"meV_per_%_of_biaxial_strain": {"(0 0 1), (0 1 0), (1 0 0)": {"HSE06": 64, "DD-r²SCAN": 63, "r²SCAN": 61}}, "meV_per_%_of_strain_under_uniaxial_stress": {"[1 1 0], [0 1 -1], [1 0 1]": {"HSE06": 69, "DD-r²SCAN": 67, "r²SCAN": 65}, "[1 -1 0], [1 0 -1], [0 1 1]": {"HSE06": -5, "DD-r²SCAN": -5, "r²SCAN": -4}}}}, {"charge": -1, "net_spin_μB": 0, "structure_in_HSE06": {"point_group_within_0.04_Å": "3m", "in_words": "One B has 1 H at 1.21 Å and 3 P at 2.06 Å, and lies 1.10 Å from a site of In, which in the perfect crystal has 4 neighbours at a mean 2.56 Å. One H lies between the sites, with 1 B at 1.21 Å. The host's other largest moves are P by 0.37 Å, P by 0.37 Å and P by 0.37 Å.", "nearest_atoms_Å": ["B 0.35 -0.35 0.35", "H -0.35 0.35 -0.35", "P -0.34 -2.17 -0.34", "P 2.17 0.34 -0.34", "P -0.34 0.34 2.17"]}, "Bader_charges_and_volumes_in_HSE06": "B +0.99 e and 6.9 Å³; H -0.65 e and 6.7 Å³", "elastic_dipole_eV": {"HSE06": [-11.0, -11.0, -11.0, -3.6, 3.6, -3.6], "DD-r²SCAN": [-11.0, -11.0, -11.0, -3.5, 3.5, -3.5], "r²SCAN": [-10.7, -10.7, -10.7, -3.5, 3.5, -3.5]}, "relaxation_volume_Å3": {"HSE06": -25.4, "DD-r²SCAN": -24.7, "r²SCAN": -25.2}, "relaxation_volume_with_the_Fermi_level_at_the_conduction_band_Å3": {"HSE06": -39.6, "DD-r²SCAN": -38.8, "r²SCAN": -38.9}, "slopes_of_the_formation_energy": {"meV_per_%_of_biaxial_strain": {"(0 0 1), (0 1 0), (1 0 0)": {"HSE06": 102, "DD-r²SCAN": 100, "r²SCAN": 98}}, "meV_per_%_of_strain_under_uniaxial_stress": {"[1 1 0], [1 0 -1], [0 1 1]": {"HSE06": 86, "DD-r²SCAN": 85, "r²SCAN": 83}, "[1 -1 0], [0 1 -1], [1 0 1]": {"HSE06": 15, "DD-r²SCAN": 14, "r²SCAN": 14}}}}], "levels": [{"transition": "(+1/-1)", "above_the_valence_band_eV": {"HSE06": 1.03, "DD-r²SCAN": 1.02, "r²SCAN": 0.77}, "growth_of_its_distance_from_the_valence_band_meV_per_GPa": {"HSE06": -29, "DD-r²SCAN": -28, "r²SCAN": -29}, "growth_of_its_distance_from_the_conduction_band_meV_per_GPa": {"HSE06": 118, "DD-r²SCAN": 116, "r²SCAN": 115}}], "agreement_of_the_methods": "Each of the defect's volumes and slopes has 3 methods. Of the 11 that aren't close to zero, they agree on every sign, and their range is a median 4% of the largest size. They agree on the order of the charges' volumes.", "series_in_HSE06": {"hydrostatic_pressure": {"volume_change_%": [-1.5, 0.0, 1.5], "pressure_GPa": [1.08, 0.0, -1.0], "band_gap_eV": [1.456, 1.364, 1.272], "charge_+1": {"change_in_formation_energy_meV": [-107, 0, 99], "the_same_at_the_conduction_band_meV": [-16, 0, 7], "mean_distance_from_B_to_its_3_nearest_P_Å": [1.964, 1.972, 1.979], "mean_distance_from_H_to_its_1_nearest_P_Å": [1.415, 1.416, 1.416]}, "charge_-1": {"change_in_formation_energy_meV": [-172, 0, 158], "mean_distance_from_B_to_its_1_nearest_H_Å": [1.211, 1.21, 1.21], "mean_distance_from_H_to_its_1_nearest_B_Å": [1.211, 1.21, 1.21]}, "(+1/-1)_above_the_valence_band_eV": [1.0, 1.032, 1.062]}, "biaxial_strain_on_(0 0 1)_unless_another_is_named": {"strain_%": [-2.0, -1.0, 0.0, 1.0, 2.0], "stress_GPa": [-2.05, -0.99, 0.0, 0.94, 1.82], "volume_change_per_unit_strain": 0.93, "band_gap_eV": [1.398, 1.384, 1.364, 1.24, 1.119], "rise_of_the_valence_top_beyond_its_mean_slope_meV": [75, 36, 0, 66, 127], "what_spin–orbit_coupling_would_add_to_that_rise_meV": [-3, -2, 0, -21, -28], "charge_+1": {"change_in_formation_energy_meV": [-70, -32, 0, 126, 239], "the_same_at_the_conduction_band_meV": [-36, -13, 0, 1, -6], "mean_distance_from_B_to_its_3_nearest_P_Å": [1.962, 1.967, 1.972, 1.976, 1.981], "mean_distance_from_H_to_its_1_nearest_P_Å": [1.415, 1.415, 1.416, 1.416, 1.416]}, "charge_-1": {"change_in_formation_energy_meV": [-291, -141, 0, 34, 66], "mean_distance_from_B_to_its_1_nearest_H_Å": [1.21, 1.21, 1.21, 1.21, 1.21], "mean_distance_from_H_to_its_1_nearest_B_Å": [1.21, 1.21, 1.21, 1.21, 1.21]}, "(+1/-1)_above_the_valence_band_eV": [0.922, 0.978, 1.032, 0.986, 0.946]}, "uniaxial_stress_along_[1 1 0]_unless_another_is_named": {"strain_%": [-1.0, 0.0, 1.0], "stress_GPa": [-0.97, 0.0, 0.94], "volume_change_per_unit_strain": 0.46, "band_gap_eV": [1.339, 1.364, 1.302], "rise_of_the_valence_top_beyond_its_mean_slope_meV": [51, 0, 32], "what_spin–orbit_coupling_would_add_to_that_rise_meV": [-18, 0, -8], "charge_+1": {"direction": ["[1 1 0]", null, "[1 -1 0]"], "change_in_formation_energy_meV": [-17, 0, 24], "the_same_at_the_conduction_band_meV": [-42, 0, -39], "mean_distance_from_B_to_its_3_nearest_P_Å": [1.968, 1.972, 1.973], "mean_distance_from_H_to_its_1_nearest_P_Å": [1.415, 1.416, 1.415]}, "charge_-1": {"direction": ["[1 1 0]", null, "[1 -1 0]"], "change_in_formation_energy_meV": [-138, 0, -20], "mean_distance_from_B_to_its_1_nearest_H_Å": [1.21, 1.21, 1.21], "mean_distance_from_H_to_its_1_nearest_B_Å": [1.21, 1.21, 1.21]}, "(+1/-1)_above_the_valence_band_eV": [0.971, 1.032, 1.01]}}, "run_times": ["HSE06 relaxation and search for lower states of the perfect supercell, in the DFT code (256 atoms): 87 s on one H200.", "HSE06 relaxation and search for lower states, in the DFT code, 2 runs (257 atoms): 105 to 106 s each on one H200.", "HSE06 relaxations and searches for lower states under strain of the perfect supercell, in the DFT code, 3 runs (256 atoms): 165 to 314 s each on one H200.", "HSE06 relaxations and searches for lower states under strain of the perfect supercell, in the DFT code (256 atoms): 186 s on one H100.", "HSE06 relaxations and searches for lower states under strain, in the DFT code, 2 runs (257 atoms): 762 to 799 s each on one H200.", "DD-r²SCAN relaxation and search for lower states of the perfect supercell, in the DFT code (256 atoms): 119 s on one H200.", "DD-r²SCAN relaxation and search for lower states, in the DFT code, 2 runs (257 atoms): 139 to 141 s each on one H200.", "r²SCAN relaxation and search for lower states of the perfect supercell, in the DFT code (256 atoms): 238 s on 32 vCPUs (AMD EPYC).", "r²SCAN relaxation and search for lower states, in the DFT code, 2 runs (257 atoms): 364 to 410 s each on 32 vCPUs (Intel Xeon)."]}